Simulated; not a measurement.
{"property": "nucleation of a metal on a surface: a small cluster, flat against heaped", "metal": "Re", "atoms": 5, "substrate": "monolayer h-BN", "series": ["Re clusters on monolayer h-BN, by the number of atoms", "Clusters of 5 atoms on monolayer h-BN, by the metal", "Clusters of 5 Re atoms, by the substrate"], "slab": "It's one free-standing layer. Its cell has 50 atoms.", "method": "Plane-wave PAW DFT, with a dipole correction, a 2×2 k-mesh and 0.03 eV of Gaussian smearing, from which the energies are extrapolated to none. r²SCAN+rVV10 (cutoff 510 eV) chose the structures. PBEsol (510 eV) and rev-vdW-DF2 (510 eV) relaxed those again wherever they give a value, with no wider search. Each of these has its own lattice constant. In the DFT code each final energy had a search for lower electronic states with collinear spins, which doesn't try every magnetic order. There is no spin–orbit, zero-point or thermal term, and no vibrations were calculated. The free atom is in each method's lowest state, which needn't be the real atom's.", "search": "The learned potentials PET-MAD-S v1.6.0 and PET-OMat-S v1.0.0 (with D3) and a third one relaxed 486 random, grown and altered starts, and any that split or came within 4.3 Å of its periodic image was dropped. r²SCAN+rVV10 at 450 eV on a 1×1 k-mesh shifted off Γ began to relax 21 of their low structures, and went on with 9, of which 4 had the full settings. A potential also chose some of the relaxations' steps, but every structure here ends on DFT's own forces (at most 0.06 eV/Å, or 0.08 in the other relaxed methods).", "definitions": "A cluster is heaped if an atom sits on top of others, or stands over 1.2 Å above one and clearly further from the slab, so an upright one counts. Any other is called flat, and can be tilted, puckered or even three-dimensional. Either may be a saddle. One under which a bond of the slab has parted counts apart, as reacted. Reactions, alloying and defects weren't searched for. But for their difference, the energies are of the lower of flat and heaped, and a positive binding is a gain.", "known_errors": "This method missed our own marks against measurements. In r²SCAN+rVV10, dimers' binding on metals had a median error of 47% (0.09 eV; always guessing the measured median gives 34%), too strong in 6 of 14, with the right sign in 10 of 11 changes over 0.1 eV. Lone atoms' binding, nearly all on metals, had a median error of 26% (0.53 eV; always guessing the measured median gives 15%), too strong in 21 of 26, with the right sign in 48 of 62 changes over 0.1 eV. Whether the flat cluster of six is the lower gave the observed wetting in 50 of 59 pairs, and wrongly said 'wets' in 9 and 'does not wet' in 0, while guessing that metals alone are wetted gets 50. No nitride, silica or passivated face was among these. A search of twice the effort from another seed, on 25 random pairs of this sort, ended over 0.1 eV lower for 8 of 129 structures and as much higher for 1 (by at most 1.2 eV, or 11% of that one's binding against free atoms). It found 6 forms that the first hadn't, and missed 3. With a denser mesh (and a metal one layer thicker) or a wider sheet, the binding per atom of 12 clusters of four against free atoms moved by at most 0.09 eV (2%). Heaped less flat moved by at most 0.11 eV (10% of its mean size), but for one case whose new search missed the lowest heap, by 2.0 eV.", "doubts": ["Some of these results are doubtful; see the notes after them."], "energies_eV": {"heaped less flat, for the whole cluster (positive if flat is lower)": {"r²SCAN+rVV10": -2.58, "PBEsol": -2.59, "rev-vdW-DF2": -2.74}, "binding per atom, against lone adatoms": {"r²SCAN+rVV10": 3.56, "PBEsol": 4.59, "rev-vdW-DF2": 3.94}, "binding of the last atom, against a lone adatom": {"r²SCAN+rVV10": 5.21, "PBEsol": 6.63, "rev-vdW-DF2": 5.51}, "energy per atom over the bulk metal": {"r²SCAN+rVV10": 4.18, "PBEsol": 4.1, "rev-vdW-DF2": 3.95}, "binding per atom, against free atoms": {"r²SCAN+rVV10": 3.78, "PBEsol": 4.69, "rev-vdW-DF2": 4.13}, "binding against two clusters, of 3 and 2 atoms": {"r²SCAN+rVV10": 6.6, "PBEsol": 6.88, "rev-vdW-DF2": 6.34}}, "agreement_on_the_sign": {"heaped less flat, for the whole cluster (positive if flat is lower)": "all 3 methods agree", "binding per atom, against lone adatoms": "all 3 methods agree"}, "changes_of_form": ["Of the flat structures that r²SCAN+rVV10 followed, 7 became heaped. So the one that is given may be barely stable, or a saddle."], "structures_in_r²SCAN+rVV10": {"surface_cell_ang": [[12.5, 0.0], [6.25, 10.82]], "flat": {"shape": "planar", "raised_atoms": 0, "distances_between_neighbours_ang": [2.35, 2.41, 2.42, 2.43, 2.45, 2.49, 2.62], "each_atom's_nearest_in_the_slab_ang": ["N 2.20", "N 2.18", "N 2.11, B 2.30", "N 2.17, B 2.46", "N 2.18, B 2.50"], "heights_over_the_clean_slab's_highest_atom_but_H_ang": [2.53, 2.51, 2.28, 2.38, 2.43], "largest_move_of_a_slab_atom_but_H_ang": 0.46, "bader_charge_e": 0.69, "atoms'_Hirshfeld_moments_muB": [1.6, -2.0, 0.0, -1.7, 1.2], "moment_of_the_cell_muB": -1.0, "highest_filled_and_lowest_empty_level_on_the_mesh_from_the_vacuum_eV": [-4.55, -3.83], "binding_within_the_cluster_lifted_off_and_frozen_eV": 14.48, "binding_of_that_frozen_cluster_to_the_slab_eV": 1.85, "distance_to_its_periodic_image_ang": 7.7, "atoms_from_its_middle_ang": ["Re 1.75 0.52 0.10", "Re 0.45 -1.74 0.09", "Re -0.72 0.39 -0.15", "Re -1.97 -1.67 -0.04", "Re 0.49 2.50 0.00"], "nearest_slab_atoms_ang": ["N -0.76 0.44 -2.26", "N -2.04 -1.75 -2.21", "N 0.52 -1.77 -2.09", "N 0.50 2.64 -2.18", "N 1.80 0.44 -2.10", "B 0.50 -0.28 -1.97", "B -0.77 -2.50 -2.02", "B -2.06 -0.27 -2.12", "B -0.79 1.93 -2.11", "B 1.79 1.92 -2.06", "B -3.29 -2.46 -2.40", "B 1.78 -2.47 -2.33", "B 0.50 4.09 -2.39", "B 3.03 -0.29 -2.39"]}, "heaped": {"shape": "three-dimensional", "raised_atoms": 2, "distances_between_neighbours_ang": [2.27, 2.31, 2.38, 2.38, 2.39, 2.39, 2.58, 2.59, 3.3, 3.3], "each_atom's_nearest_in_the_slab_ang": ["N 2.26, B 2.50, B 2.55", "B 4.07", "B 4.07", "N 2.26, B 2.50, B 2.55", "N 2.28"], "heights_over_the_clean_slab's_highest_atom_but_H_ang": [2.45, 4.43, 4.43, 2.45, 2.59], "largest_move_of_a_slab_atom_but_H_ang": 0.37, "bader_charge_e": 0.48, "atoms'_Hirshfeld_moments_muB": [0.0, 0.6, 0.6, 0.0, 1.6], "moment_of_the_cell_muB": 3.0, "highest_filled_and_lowest_empty_level_on_the_mesh_from_the_vacuum_eV": [-4.01, -3.35], "binding_within_the_cluster_lifted_off_and_frozen_eV": 16.72, "binding_of_that_frozen_cluster_to_the_slab_eV": 2.18, "distance_to_its_periodic_image_ang": 9.9, "atoms_from_its_middle_ang": ["Re 1.43 -0.48 -0.82", "Re -0.87 0.83 1.16", "Re 0.30 -1.16 1.16", "Re 0.29 1.48 -0.82", "Re -1.15 -0.67 -0.68"], "nearest_slab_atoms_ang": ["N 1.59 -0.55 -3.07", "N 0.31 1.65 -3.08", "N -0.96 -0.56 -2.95", "B -0.96 0.93 -2.91", "B 0.32 -1.30 -2.91", "B 1.60 0.92 -2.93", "B -2.22 -1.28 -3.13", "B 0.32 3.09 -3.23", "B 2.84 -1.27 -3.23"]}}, "lone_adatom": {"binding_against_the_free_atom_eV": {"r²SCAN+rVV10": 0.22, "PBEsol": 0.1, "rev-vdW-DF2": 0.19}, "in_r²SCAN+rVV10": {"each_atom's_nearest_in_the_slab_ang": ["B 3.53"], "heights_over_the_clean_slab's_highest_atom_but_H_ang": [3.24], "largest_move_of_a_slab_atom_but_H_ang": 0.03, "bader_charge_e": 0.03, "atoms'_Hirshfeld_moments_muB": [4.9], "moment_of_the_cell_muB": 5.0, "highest_filled_and_lowest_empty_level_on_the_mesh_from_the_vacuum_eV": [-4.74, -2.85]}}, "free_atom's_unpaired_electrons": {"r²SCAN+rVV10": 5.0, "PBEsol": 5.0, "rev-vdW-DF2": 5.0, "HSE06+D3(BJ)": 5.0}, "bulk_metal_cohesive_energy_eV": {"r²SCAN+rVV10": 7.96, "PBEsol": 8.79, "rev-vdW-DF2": 8.08}, "clean_slab_in_r²SCAN+rVV10": {"band_edges_from_the_vacuum_on_a_3x3_mesh_through_Gamma_eV": [-6.04, -0.84]}, "other_runs": "Those of the lone adatom, the clean slab and the other references are in this pair's record of two atoms, and each smaller cluster's in its own.", "notes_on_the_results": {"doubts": ["The program questioned the state or energy of the heaped cluster of 4 in HSE06+D3(BJ) (dispersion_reference_change) and the flat cluster in rev-vdW-DF2 (reoriented_spins)."]}, "run_times": ["relaxations with a learned potential, and not DFT, 4 runs (55 atoms): 1 to 28 s each on one shared H100.", "search for a cluster's structures on the learned potential PET-MAD-S v1.6.0 (55 atoms): 535 s on 8 vCPUs (AMD EPYC).", "search for a cluster's structures on the learned potential PET-OMat-S v1.0.0 (55 atoms): 462 s on 8 vCPUs (AMD EPYC).", "r²SCAN+rVV10 points of a first look at a cluster (first steps chosen on PET-MAD-S v1.6.0, corrected to them), in the DFT code, 4 runs (55 atoms): 162 to 851 s each on 8 vCPUs (AMD EPYC, Intel Xeon).", "r²SCAN+rVV10 points of a first look at a cluster (first steps chosen on PET-OMat-S v1.0.0, corrected to them), in the DFT code, 11 runs (55 atoms): 143 to 543 s each on 8 vCPUs (AMD EPYC, Intel Xeon).", "r²SCAN+rVV10 points of a first look at a cluster, in the DFT code, 6 runs (55 atoms): 104 to 484 s each on 8 vCPUs (AMD EPYC, Intel Xeon).", "r²SCAN+rVV10 points that relax a cluster (first steps chosen on PET-OMat-S v1.0.0, corrected to them), in the DFT code, 7 runs (55 atoms): 125 to 1,152 s each on 8 vCPUs (AMD EPYC, Intel Xeon).", "r²SCAN+rVV10 points that relax a cluster (first steps chosen on PET-MAD-S v1.6.0, corrected to them), in the DFT code (55 atoms): 1,594 s on 8 vCPUs (Intel Xeon).", "r²SCAN+rVV10 points that relax a cluster, in the DFT code (55 atoms): 79 s on 8 vCPUs (AMD EPYC).", "r²SCAN+rVV10 points that relax a cluster, with the search for lower states (first steps chosen on PET-OMat-S v1.0.0, corrected to them), in the DFT code, 3 runs (55 atoms): 525 to 3,163 s each on 16 vCPUs (AMD EPYC, Intel Xeon).", "r²SCAN+rVV10 points that relax a cluster, with the search for lower states, in the DFT code, 2 runs (55 atoms): 738 to 2,127 s each on 16 vCPUs (Intel Xeon).", "PBEsol points that relax a cluster, with the search for lower states (first steps chosen on PET-OMat-S v1.0.0, corrected to them), in the DFT code (55 atoms): 737 s on 16 vCPUs (Intel Xeon).", "rev-vdW-DF2 points that relax a cluster, with the search for lower states (first steps chosen on PET-OMat-S v1.0.0, corrected to them), in the DFT code (55 atoms): 383 s on 16 vCPUs (AMD EPYC).", "r²SCAN+rVV10 single points of a cluster lifted off its slab, with the search for lower states, in the DFT code, 2 runs (5 atoms): 707 to 1,456 s each on 8 vCPUs (Intel Xeon).", "PBEsol points that relax a cluster, with the search for lower states, in the DFT code (55 atoms): 92 s on 16 vCPUs (AMD EPYC).", "rev-vdW-DF2 points that relax a cluster, with the search for lower states, in the DFT code (55 atoms): 174 s on 16 vCPUs (AMD EPYC)."]}